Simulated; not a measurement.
{"formula": "LaCu4In8", "space_group": "I4/mmm", "property": "plasma frequency and Fermi velocity", "method": {"name": "r²SCAN", "program": "The DFT code and BoltzTraP2 26.3.1", "known_error": "In our tests on 28 metals, its plasma frequencies missed the measured ones by 13% in the median and were mostly too high, most of all in the magnets Fe and FeSn, at 1.7 and 2.6 times the measured."}, "notes": ["BoltzTraP2 interpolated the bands from 3534 irreducible k-points. The sums over the Fermi surface are at 300 K, without spin–orbit coupling. The plasma frequency is Drude's, unscreened. All electrons are taken to have one mean free path λ, which isn't calculated. Correlations that make electrons heavier are left out."], "structure": {"cell": {"a": 9.646, "c": 5.683}, "sites": [["La", "2a", 0, 0, 0], ["Cu", "8f", 0.25, 0.25, 0.25], ["In", "8i", 0.3401, 0, 0], ["In", "8j", 0.28, 0.5, 0]], "relaxed_in": "r²SCAN", "starting_structure": "a guess, made by putting other elements into a structure that a learned potential had relaxed, and scaling its cell"}, "values": {"plasma_frequency_eV": 4.91, "rms_fermi_velocity_1e5_m_per_s": 7.34, "resistivity_times_mean_free_path_1e-16_ohm_m2": 15.9, "lowest_plasma_frequency_eV": 4.88, "highest_plasma_frequency_eV": 4.96, "resistivity_times_mean_free_path_along_best_axis_1e-16_ohm_m2": 15.6, "resistivity_times_mean_free_path_along_worst_axis_1e-16_ohm_m2": 16.0}, "ground_state": {"method": "r²SCAN", "program": "dft", "energy_above_hull_meV_per_atom": 91, "magnetic_order": "none"}, "notes_on_the_results": {"notes": ["The plasma frequency is 4.88 eV in the ab plane and 4.96 along c, with a root mean square of 4.91. On their own k-mesh, these sums have 0.35 states per eV and atom at the Fermi level.", "The resistivity times λ is 16.0 × 10⁻¹⁶ Ω m² in the ab plane and 15.6 along c, with a harmonic mean of 15.9."]}, "run_times": {"this_property": ["r²SCAN single point with band energies (13 atoms, 160 k-points, bands at 42 k-points): 25 s on 4 vCPUs (Intel Xeon).", "r²SCAN single point with band energies, 14 runs (13 atoms, 160 k-points): from 15 s (bands at 84 k-points) to 64 s (bands at 883 k-points) on 16 vCPUs, summing to 10 min.", "BoltzTraP2, band interpolation and Boltzmann transport, 5 runs (13 atoms, 9 bands): from 6 s (42 irreducible k-points) to 16 s (1,292 irreducible k-points) on 4 vCPUs (Intel Xeon), summing to 52 s.", "BoltzTraP2, band interpolation and Boltzmann transport (13 atoms, 9 bands, 3,534 irreducible k-points): 59 s on 32 vCPUs (AMD EPYC).", "Together these used 3.3 vCPU-hours."]}}